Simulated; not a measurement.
{"formula": "MgHf3Mn2", "space_group": "P4/mmm", "property": "magnetic ground state among collinear orders", "method": {"name": "r²SCAN", "program": "dft", "known_error": "On metals of V to Ni other than oxides and halides in our tests, it told rightly whether a magnet has a net moment or is an antiferromagnet in 82 of 96, made strong magnets' net moments 14% too large on average, and gave moments to 13 of 22 that have no magnetic order. Its competing phases and elements may have used any of our builds. Put on one zero, their energies agreed within 0.13 meV per atom in nine of ten, but about one magnetic run in fifty ended in another state."}, "notes": ["The values leave out spin–orbit coupling."], "structure": {"cell": {"a": 3.176, "c": 10.68}, "sites": [["Mg", "1a", 0, 0, 0], ["Hf", "1d", 0.5, 0.5, 0.5], ["Hf", "2h", 0.5, 0.5, 0.2146], ["Mn", "2g", 0, 0, 0.3447]], "relaxed_in": "r²SCAN", "starting_structure": "a guess, made by putting other elements into a known structure and scaling its cell"}, "values": {"magnetic_order": "none", "kind_of_order_is_decided_in_this_method": true, "net_moment_μB_per_formula_unit": 0.0}, "ground_state": {"method": "r²SCAN", "program": "dft", "energy_above_hull_meV_per_atom": 127}, "notes_on_the_results": {"notes": ["This is the lowest state found from 13 collinear starts. With the two compared states relaxed and with the full k-points, this state lies 11.7 meV per Mn below the state whose large Mn spins are parallel. Of the final runs with clear moments, the lowest is antiferromagnetic, with moments of up to 3.5 μB, and lies 9.6 meV per Mn above the ground state."]}}